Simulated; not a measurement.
{"formula": "LuB12H12", "space_group": "C2/c", "property": "Bader charges", "method": {"name": "r²SCAN, with Bader's analysis of the density", "program": "our DFT code", "known_error": "In our tests on over 100 crystals, our DFT code's and VASP's mean charges of an element differed by 0.01 e in the median, and by about 0.3 e at most, in perchlorates, where our DFT code's match a calculation with all the electrons."}, "notes": ["Sites are numbered by element in the order of the structure's list, and are given only where an element's atoms differ by 0.05 e or more.", "A Bader charge is not an oxidation state: in a salt it's usually smaller, and in an alloy it also counts how the atoms share the space.", "Our own script averages the atoms' charges, and gives any maximum of the density on a bond between two like atoms of a non-metal or metalloid to those atoms.", "The remaining notes are on the crystal's structure and ground state.", "r²SCAN can choose the wrong magnetic order, or give one to a crystal that really has none."], "caution": "The crystal's structure or ground state is in some doubt; see the notes after the results.", "values": {"mean_charges_e": {"Lu": 1.66, "B": 0.49, "H": -0.63}, "charges_of_unlike_sites_e": {"B1": 0.7, "B2": 0.38, "B3": 0.49, "B4": 0.34, "B5": 0.63, "B6": 0.39}, "mean_basin_volumes_Å3": {"Lu": 18.6, "B": 6.7, "H": 10.6}}, "structure": {"cell": {"a": 6.569, "b": 12.151, "c": 12.526, "beta": 91.61}, "sites": [["Lu", "4e", 0, 0.1944, 0.25], ["B", "8f", 0.0422, 0.1386, 0.8857], ["B", "8f", 0.0881, 0.0211, 0.8045], ["B", "8f", 0.09, 0.2565, 0.8046], ["B", "8f", 0.1616, 0.211, 0.6767], ["B", "8f", 0.1648, 0.0655, 0.6751], ["B", "8f", 0.2416, 0.1385, 0.7932], ["H", "8f", 0.0749, 0.1392, -0.0206], ["H", "8f", 0.0857, 0.3585, 0.1717], ["H", "8f", 0.155, 0.0614, 0.3468], ["H", "8f", 0.1652, 0.3386, 0.8426], ["H", "8f", 0.2176, 0.4841, 0.3765], ["H", "8f", 0.2166, 0.2398, 0.3782]], "relaxed_in": "r²SCAN", "starting_structure": "a guess, made by putting other elements into another crystal's structure, and relaxing or resizing it with learned potentials"}, "ground_state": {"method": "r²SCAN", "program": "our DFT code", "energy_above_hull_meV_per_atom": 0, "magnetic_order": "antiferromagnetic"}, "notes_on_the_results": {"notes": ["The basins leave out 10% of the cell, where the density is under 0.001 electrons per bohr³.", "The remaining notes are on the crystal's structure and ground state.", "The crystal's relaxation moved far from the starting structure.", "Where a spin is spread over several atoms, as here, the gap in r²SCAN was typically about half of HSE06's in our tests."]}, "run_times": {"this_property": ["Our DFT code, r²SCAN single point with Bader charges (50 atoms, 108 k-points, spin-polarised): 2.2 min on 16 vCPUs (Intel Xeon)."]}}